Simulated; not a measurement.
{"property": "migration barrier, by several methods", "host": "InGaAs2", "host_structure": "ordered zinc-blende", "defect": "interstitial Au", "charge": 1, "unpaired_electrons": 0, "definition": "The highest point of the lowest path that was found on which the guest can travel without end in at least one direction, counted from the defect's lowest form (a form is a relaxed local minimum), at a fixed charge and spin. As for diffusion in equilibrium, the path needn't pass through that form, though a guest that starts there has to get out of it first. The guest may take a host atom's site while that atom stays beside it (within 3.3 Å for the lowest form, unless the path has a lower one, and about 4.7 Å on the way, or 0.3 Å more in the larger cell). It leaves out the energy to form the defect, and any trapping at others. That path is r²SCAN's, for travel within the (0 0 1) plane. A rough first look in r²SCAN tried the charges +1, 0 and −1. This one was taken as the lowest of those over part of the gap. It needn't be the stable one at a given Fermi level.", "in_every_method": "The structures are r²SCAN's, in fixed supercells on the host's r²SCAN lattice, and the other methods' values are at those. A method shares the doubts of those that it builds on. There is no zero-point, thermal or spin–orbit term, and the two functionals have no added dispersion term. The values are for supercells with no spin polarisation, and a state with opposite moments on two parts of the defect can be lower. A charged cell has a uniform background, and no correction, which would nearly cancel in a barrier.", "check_against_measurements": "The measured barriers were of guests and vacancies, mostly in silicon, all under 2.1 eV, and none of a halogen. RPA+ and CCSD(T) came no nearer than r²SCAN. The search can miss a lower form or path, which no later method would mend, and a measured barrier can include trapping or be along a harder direction.", "methods": [{"method": "r²SCAN", "program": "dft", "how": "Plane-wave PAW DFT, on the host's r²SCAN lattice, with the supercell fixed and all atoms free. Forms were relaxed from many starts and joined by climbing-image elastic bands, in r²SCAN at 420 eV, in 64 sites with 2×2×2 k-points. The search then went on from its low forms and hops in 144 sites with one mean-value k-point. In all it took 126 relaxations and 96 bands in r²SCAN. r²SCAN's barrier is from single points on the deciding structures, at 520 eV with 2×2×2 k-points. Those runs were made earlier, and aren't among the times below.", "known_error": "It missed 20 measured barriers in covalent semiconductors by 0.11 eV on average (at worst 0.75 too low).", "barrier_eV": 0.48}, {"method": "HSE06", "program": "dft", "how": "r²SCAN's value, plus the change from r²SCAN to HSE06 in self-consistent single points, in 64 sites at 520 eV with 2×2×2 k-points.", "known_error": "It missed 20 measured barriers in covalent semiconductors by 0.14 eV on average (at worst 0.76 too low).", "barrier_eV": 0.43}, {"method": "RPA+ on r²SCAN's orbitals", "program": "dft", "how": "r²SCAN's value, plus the change from r²SCAN to exact exchange with random-phase correlation and a local short-range correction, evaluated once on r²SCAN's orbitals. That is for the whole cell of 64 sites at 500 eV, without the cores' correlation, at the one k-point (½, ½, 0).", "known_error": "It missed 19 measured barriers in covalent semiconductors by 0.11 eV on average (at worst 0.78 too low). Another k-point moved its change by up to 0.24 eV in a test with a small gap, and by 0.03 or less in four others.", "barrier_eV": 0.43, "each_run_with_its_scf": ["35.9 minutes on 32 vCPUs, with 28 GiB", "36.7 minutes on 32 vCPUs, with 28 GiB"]}, {"method": "RPA+ on HSE06's orbitals", "program": "dft", "how": "HSE06's value, plus the change from HSE06 to exact exchange with random-phase correlation and a local short-range correction, evaluated once on HSE06's orbitals. That is for the whole cell of 64 sites at 500 eV, without the cores' correlation, at the one k-point (½, ½, 0).", "known_error": "It missed 20 measured barriers in covalent semiconductors by 0.11 eV on average (at worst 0.77 too low). Other k-points moved its change by up to 0.05 eV in five hops in Si and Ge.", "doubts": ["Some of these results are doubtful; see the notes after them."], "barrier_eV": 0.43, "each_run_with_its_scf": ["50.2 minutes on 60 vCPUs, with 49 GiB", "71.6 minutes on 60 vCPUs, with 50 GiB"], "notes_on_the_results": {"doubts": ["The program warned of gap_may_close, as given below."]}}, {"method": "CCSD(T) embedded in RPA+", "program": "dft", "how": "The value in RPA+ on HSE06's orbitals, plus the change when coupled cluster with singles, doubles and perturbative triples replaces it for 64 electrons on and around 1 Au, 1 Ga and 2 As, in the same cell and at the same k-point. It keeps about 8 to 11 virtual natural orbitals for each occupied one, with an MP2 correction for more. The rest of the crystal stays in RPA+.", "known_error": "It missed 20 measured barriers in covalent semiconductors by 0.11 eV on average (at worst 0.73 too low). A larger region or more virtual orbitals moved it by up to 0.03 eV in five simple closed-shell hops.", "doubts": ["Some of these results are doubtful; see the notes after them."], "barrier_eV": 0.49, "each_run_with_its_scf_and_rpa": ["70.8 minutes on 60 vCPUs, with 53 GiB", "146.7 minutes on 60 vCPUs, with 53 GiB"], "notes_on_the_results": {"doubts": ["The region's orbitals weren't clearly set apart from the rest in both structures, so the two regions may not be alike.", "The program warned of gap_may_close, as given below."]}}], "warnings_in_those_runs": {"gap_may_close": "In an SCF for embedding: The band gap may be spurious or overestimated because this calculation uses exact exchange with too few k-points.", "correlation_precision": "With these settings, the correlated method runs partly below double precision."}, "structures": {"about": "r²SCAN's places in the smaller cell, in Å, of the atoms near the change, at the minimum and then at the saddle, where like atoms are paired by nearness. The saddle needn't lie beside the minimum, so the arrows needn't show a single hop, and an atom's periodic image may be nearer to the guest than the place that is shown. A star marks CCSD(T)'s region.", "unit_cell_ang": [[4.153, 0.0, 0.0], [0.0, 4.153, 0.0], [0.0, 0.0, 5.924]], "supercell_ang": [[0.0, 0.0, 11.847], [8.305, 8.305, 5.924], [-8.305, 8.305, -5.924]], "atoms": ["Au* 0.00 0.00 0.00 → 0.60 -1.10 0.55", "Ga* -1.67 -1.66 -0.03 → -1.80 -1.10 0.21", "As* -1.16 1.38 1.62 → -1.23 1.02 1.42", "As* 1.35 -1.15 -1.66 → 1.47 -1.10 -1.72", "Ga 3.20 -1.12 -0.05 → 3.33 -1.10 -0.09", "As -1.18 -3.43 1.46 → -1.23 -3.22 1.42", "In 0.99 -3.13 2.94 → 0.96 -3.14 2.95", "In 1.01 1.06 3.05 → 0.96 0.94 2.95", "As 3.01 0.95 1.34 → 3.06 0.94 1.34", "As 3.04 -3.17 1.33 → 3.06 -3.15 1.34"]}, "run_times": ["r²SCAN single point, in the DFT code, 2 runs (65 atoms): 51 to 52 s each on 16 vCPUs (AMD EPYC).", "HSE06 single point, in the DFT code, 2 runs (65 atoms): 229 to 237 s each on 16 vCPUs (AMD EPYC).", "RPA+ single point on r²SCAN's orbitals, in the DFT code, 2 runs (65 atoms): 2,157 to 2,202 s each on 32 vCPUs (AMD EPYC).", "RPA+ single point on HSE06's orbitals, in the DFT code, with no result, 2 runs (65 atoms): 1,104 to 1,106 s each on 32 vCPUs (AMD EPYC).", "RPA+ single point on HSE06's orbitals, in the DFT code, 2 runs (65 atoms): 3,015 to 4,296 s each on 60 vCPUs (Intel Xeon).", "CCSD(T) within RPA+ single point on HSE06's orbitals, in the DFT code, with no result, 2 runs (65 atoms): 1,230 to 1,266 s each on 32 vCPUs (AMD EPYC).", "CCSD(T) within RPA+ single point on HSE06's orbitals, in the DFT code, 2 runs (65 atoms): 4,252 to 8,805 s each on 60 vCPUs (AMD EPYC, Intel Xeon)."]}